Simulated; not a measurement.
{"reaction": "MoO(CH3O)Cl3 + CH3OH → MoO(CH3O)2Cl2 + HCl", "what": "Protolysis in the gas: the CH3O of CH3OH takes the place of Cl on Mo, and that leaves with its H.", "about": "One reaction of two uncharged molecules in the gas. The first is a precursor for atomic layer or chemical vapour deposition, a fragment of one or the product of its earlier exchanges, and the other a co-reactant, etchant, by-product or radical that it may meet. Such reactions run where doses overlap, and are only analogues of those on a surface. The reaction was listed by rule, so the same pair may react faster in another way, and its molecules may never have been made. Each is taken as a monomer, though some, such as BH3 and many of Al's, dimerise. Formulas show which atoms are joined, and no multiple bonds.", "method": {"program": "PySCF 2.15.1, in Gaussian basis sets with density fitting. Elements beyond Kr have scalar-relativistic core potentials, and lighter ones no relativity.", "search": "The learned potential OrbMol-v2 searched each molecule's shapes, conformers and spins. It sought the path from random guesses with the bonds half made, and by drawing the free molecules together, and followed each saddle down on both sides. Isomers of one complex are taken to interconvert freely.", "structures": "The lowest few forms of each molecule and the lowest path's saddles were relaxed in ωB97X-D3(BJ), in def2-TZVP with def2-SVP on C and H. So were that path's intermediates, and the reactants' complex and the deepest one where the potential binds them by over 34 kJ/mol, in one whole spin. That functional also gave the harmonic vibrations (by finite differences), the dipoles, the Mayer bond orders and the Hirshfeld charges, whose free atoms are spherical, spin-restricted Hartree–Fock ones.", "energies": "Single points on those structures in def2-TZVPD, with no counterpoise correction. ωB97M-V is the main method, and each molecule has the spin that is lowest in it. Open shells are unrestricted, and so is a singlet saddle, pair's complex or molecule with a partly filled d shell, where ωB97X-D3(BJ) finds that lower. Those states were tested for stability only in that functional, from which the others start. The d⁰ molecules of Cr, Ru and Os were tested too, unless a doubt says otherwise, but are taken as open shells only where all four functionals prefer that by 8 kJ/mol or more, since exact exchange favours it. Other singlet molecules are restricted and untested. r²SCAN has no exact exchange, and usually puts barriers too low. Spin–orbit coupling is left out, but for the levels of free O, OH and halogen atoms, which are from separate first-order PBE0 runs in our DFT code.", "CCSD(T)": "On restricted Hartree–Fock orbitals with a frozen core, in def2-TZVPP, plus MP2's change on going to def2-QZVPP. It isn't extrapolated to a complete basis. Transition metals' outer s and p shells, and the d shells of Ga to Br and In to I, are correlated in these valence bases with no counterpoise correction, which overbinds their saddles and complexes (by up to 26 kJ/mol, or 39%, in a few tests in MP2).", "thermal_terms": "Ideal gases at 1 bar, of rigid rotors with unscaled harmonic vibrations, each in one conformer. The entropy of modes under about 100 cm⁻¹ is damped by Grimme's formula. All the methods share these terms.", "rates": "Transition-state theory from the free reactants over each saddle, with Eckart's tunnelling. That is in series with their meeting, as hard spheres 5 Å across, and with the products' parting, by detailed balance with such a meeting (or for a single product, with its falling apart at kT/h). They're forward rates, in the limit of high pressure, with any complex in a steady state. An error of 10 kJ/mol changes one eightfold at 300 °C. The shared entropies' error can be tenfold too, and isn't in the spread."}, "known_errors": ["Against measurements on small molecules, ωB97M-V missed three of our five marks. Its reaction enthalpies are off by 7 kJ/mol on average (8%) in 27 cases with no transition metal, which passed, and by 20 (24%) in 14 with one, which missed. Its 16 rates of abstraction are off threefold on average, which passed. Its 12 other rates are off twentyfold, and their changes between like cases by 106%, which missed. The worst are its only two of transition metals: Ti(NMe2)4 with NH3 is ten million times too slow, for no known reason, and Fe(CO)4 with H2, which changes spin, 20,000 times too fast. Its 20 activation energies are off by 7 kJ/mol (42%), which missed. In that order CCSD(T), which lacks that Ti case, is off by 6%, 16%, elevenfold, eightfold and 21%. Four more cases have no calculated rate. Nearly all the rates are of silanes and germanes, and none is of Mo, W, Ru, Rh or Ir, nor of an exchange between centres, a silylation, an addition to an oxo or a transfer of O.", "In 47 random cases with a rate, most of them small, a separate search from other random starts gave one over ten times higher in 1 (2%), by 300,000 times, and over ten times lower in 2.", "DFT refines only the potential's lowest saddle for a stage, unless that fails. "], "molecules": {"MoO(CH3O)Cl3": {"spin": "singlet", "reacting_bonds": ["Mo–Cl 2.30 Å, order 1.00"], "charges_e": ["Mo +0.86"], "dipole_D": 3.75, "symmetry_number": 1}, "CH3OH": {"spin": "singlet", "reacting_bonds": ["H–O 0.96 Å, order 0.98"], "dipole_D": 1.78, "symmetry_number": 1}, "MoO(CH3O)2Cl2": {"spin": "singlet", "reacting_bonds": ["Mo–O 1.84 Å, order 1.08"], "charges_e": ["Mo +0.90"], "dipole_D": 2.8, "symmetry_number": 2}, "HCl": {"spin": "singlet", "reacting_bonds": ["H–Cl 1.28 Å, order 0.99"], "dipole_D": 1.26, "symmetry_number": 1}}, "reaction_enthalpy_at_298_K_kJ_mol": {"ωB97M-V": -29.9, "PW6B95-D3(BJ)": -25.5, "PBE0-D3(BJ)": -24.9, "r²SCAN-D4": -31.9, "CCSD(T)": -30.5, "range": "7.0 kJ/mol, 25% of their mean size", "signs": "agree"}, "of_which_zero_point_kJ_mol": -8.7, "reaction_entropy_at_298_K_J_mol_K": -32.0, "ωB97M-V_reaction_free_energy_at_1_bar_kJ_mol": {"100 °C": -17.9, "200 °C": -14.8, "300 °C": -11.7, "400 °C": -8.8}, "paths": [{"whole_spin": "singlet", "tries": 176, "path": "The lowest found. A lower one may exist.", "stages": [{"saddle_between": "the reactants' complex and the products' complex, by descents on the potential, whose saddle is like this one", "imaginary_mode_cm-1": "766i", "enthalpy_over_the_free_reactants_at_298_K_kJ_mol": {"ωB97M-V": -4.3, "PW6B95-D3(BJ)": 0.3, "PBE0-D3(BJ)": -4.8, "r²SCAN-D4": -14.8, "CCSD(T)": -3.5, "range": "15.1 kJ/mol, of values near zero", "signs": "too near zero to tell"}, "of_which_zero_point_kJ_mol": -8.4, "entropy_at_298_K_J_mol_K": -170.6, "parting": ["Mo–Cl 2.87 Å, order 0.42", "H–O 1.28 Å, order 0.32"], "forming": ["Mo–O 1.99 Å, order 0.69", "H–Cl 1.49 Å, order 0.60"], "charge_on_the_first_reactants_atoms_e": -0.05, "structure_Å": "Mo 0.00 0.00 0.00; C -1.18 -0.08 2.77; H -0.98 0.99 2.94; H -2.24 -0.21 2.51; H -0.92 -0.67 3.66; O -0.38 -0.51 1.69; Cl -1.38 -1.56 -0.95; Cl -2.45 1.50 -0.02; Cl 0.74 2.02 0.89; O 1.46 -0.67 -0.32; C 0.54 1.99 -2.30; H 1.49 1.47 -2.51; H 0.06 2.28 -3.25; H 0.72 2.87 -1.68; O -0.35 1.09 -1.63; H -1.45 1.51 -1.12"}], "lowest_complexes_found": [{"what": "the reactants' complex", "enthalpy_over_the_free_reactants_at_298_K_kJ_mol": {"ωB97M-V": -66.5, "PW6B95-D3(BJ)": -62.1, "PBE0-D3(BJ)": -57.2, "r²SCAN-D4": -60.4, "range": "9.3 kJ/mol, 15% of their mean size", "signs": "agree"}, "entropy_at_298_K_J_mol_K": -162.5, "parting": ["Mo–Cl 2.35 Å, order 0.95", "H–O 0.97 Å, order 0.93"], "forming": ["Mo–O 2.46 Å, order 0.23", "H–Cl 2.49 Å, order 0.03"], "charge_on_the_first_reactants_atoms_e": -0.11}]}], "rates": {"°C": [100, 200, 300, 400], "log10_rate_constant_cm3_per_molecule_and_s": {"ωB97M-V": [-14.8, -14.7, -14.7, -14.6], "PW6B95-D3(BJ)": [-15.3, -15.2, -15.0, -14.9], "PBE0-D3(BJ)": [-14.7, -14.7, -14.6, -14.5], "r²SCAN-D4": [-13.3, -13.6, -13.7, -13.8], "CCSD(T)": [-14.9, -14.8, -14.7, -14.6], "range": [2.0, 1.6, 1.3, 1.1]}, "ωB97M-V_log10_chance_per_collision": [-5.4, -5.4, -5.4, -5.3], "ωB97M-V_limited_at_300_°C_by": "a saddle", "ωB97M-V_tunnelling_factor_at_the_highest_saddle": [1.0, 1.0, 1.0, 1.0]}, "run_times": ["search over shapes, conformers and spins, with the learned potential OrbMol-v2, 4 runs (2 to 14 atoms): 10 to 47 s each on 4 vCPUs (AMD EPYC, Intel Xeon).", "ωB97X-D3(BJ) relaxations and vibrations, and single points in four functionals, in PySCF, 2 runs (10 to 14 atoms): 936 to 1,091 s each on 8 vCPUs (AMD EPYC, Intel Xeon).", "ωB97X-D3(BJ) relaxations and vibrations, and single points in four functionals, in PySCF, 2 runs (2 to 6 atoms): 8 to 31 s each on 4 vCPUs (AMD EPYC).", "search for a reaction's path, with the learned potential OrbMol-v2, 2 runs (16 atoms): 330 to 479 s each on 16 vCPUs (AMD EPYC).", "ωB97X-D3(BJ) saddle search and vibrations, and single points in four functionals, in PySCF (16 atoms): 856 s on 16 vCPUs (AMD EPYC).", "ωB97X-D3(BJ) relaxation of a complex, its vibrations, and single points in four functionals, in PySCF (16 atoms): 1,562 s on 16 vCPUs (AMD EPYC).", "CCSD(T) in a triple-zeta basis, and MP2 in that and a quadruple-zeta one, in PySCF, 2 runs (14 to 16 atoms): 2,650 to 7,339 s each on 32 vCPUs (AMD EPYC).", "CCSD(T) in a triple-zeta basis, and MP2 in that and a quadruple-zeta one, in PySCF (10 atoms): 2,167 s on 16 vCPUs (AMD EPYC).", "CCSD(T) in a triple-zeta basis, and MP2 in that and a quadruple-zeta one, in PySCF, 2 runs (2 to 6 atoms): 4 to 21 s each on 4 vCPUs (AMD EPYC)."]}